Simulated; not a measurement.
{"material": "P3₁21 Te(10-10) on P4₂/mmc PtS(100)", "family": "junctions of semiconductors and insulators", "design": {"substrate": "PtS", "film": "Te", "fit": 1}, "method": "One abrupt interface between two stoichiometric slabs in vacuum, at 0 K, with the film strained to the substrate. Indices are on the axes of each space group's standard setting. Each crystal was relaxed beforehand in r²SCAN+rVV10 in VASP. The learned potential PET-MAD ranked its faces and endings, and with D3 chose the arrangement, and but for magnetic metals and some other magnets set the film's thinning and inner displacements and each slab's far face, which DFT holds as they are. r²SCAN+rVV10 in our DFT code (PAW, 480 eV, dipole correction) relaxed up to 6 Å on each side of the interface, and the same atoms of each slab alone, for up to three pairs of endings. The values are those of the pair with the highest work of separation less the cost of its two cuts, which is the potential's less what the bare slabs gain in DFT. Band edges are those of the unstrained bulk crystals in HSE06, plus any spin–orbit shift from r²SCAN in VASP, lined up by the atoms' potentials in each slab's middle, and followed to the interface along any field there.", "check_against_measurements": {"summary": "The valence offsets were compared with published measurements on 103 pairs, whatever face was measured, and the conduction offsets on 40, many of them derived from measured gaps. They were 0.91 and 0.93 eV off (root mean square). Half of the valence offsets were within 0.38 eV, but 19 missed by over 1 eV, and the worst by 3.9 eV. Sorted afterwards, those with a face that is said to be made neutral by a partly filled plane, or with a warning of a field, did no better than predicting no change, and those with a gap of over 6 eV were about 1.2 eV off. The work and the dipole are unchecked. About a fifth of the library was added after this comparison: most of its magnets, ordered alloys and semimetals, every crystal of over 24 atoms, and those with Pr, Nd or a noble gas.", "properties": {"valence offset": {"bar": "missed, with a mean error in a change of 0.92 eV, against a bar of 0.35 and 1.76 for predicting no change", "least_change_taken_as_resolved": "0.95 eV"}, "conduction offset": {"bar": "missed, with a mean error in a change of 0.70 eV, against a bar of 0.35 and 1.42 for predicting no change", "least_change_taken_as_resolved": "0.95 eV"}}}, "warnings": ["Nothing tests how far the two crystals would react in time, or whether this interface could be grown. Other faces, endings or oxygen contents can give very different values."], "caution": "Some of these results are doubtful; see the notes after them.", "substrate": {"formula": "PtS", "space_group": "P4_2/mmc", "lattice_lengths_A": [3.476, 3.476, 6.121], "face": "(100)", "cells_in_the_ending": 2, "outer_planes_before_relaxing": "Pt, Pt₂S₄ at 1.7 Å", "on_the_relaxed_bare_face": "each element's outermost atom lies at a depth of 0.0 Å for Pt and 1.4 Å for S", "hse06_gap_eV": 1.57, "r2scan_rvv10_gap_without_spin_orbit_coupling_eV": 0.8, "spin_orbit_coupling_included": true, "bare_ionisation_energy_eV": 5.66, "bare_electron_affinity_eV": 4.09}, "film": {"formula": "Te", "space_group": "P3_121", "lattice_lengths_A": [4.467, 4.467, 5.95], "face": "(10-10)", "cells_in_the_ending": 1, "outer_planes_before_relaxing": "Te, Te at 1.0 Å, Te at 2.1 Å", "note": "The lattice lengths are the unstrained crystal's, and the bare levels the strained film's.", "hse06_gap_eV": 0.41, "r2scan_rvv10_gap_without_spin_orbit_coupling_eV": 0.34, "spin_orbit_coupling_included": true, "bare_ionisation_energy_eV": 4.68, "bare_electron_affinity_eV": 4.27}, "fit": "5 cells of Te(10-10) on 6 of PtS(100), with [2-423] along [010], in 127.7 Å² and 258 atoms; the film is strained by +0.9% and −4.8% in the plane and +1.8% along its normal", "values": {"valence_offset_eV": 0.36, "conduction_offset_eV": -0.8, "work_of_separation_J_per_m2": 1.07, "shortest_distance_across_A": 2.6, "interface_dipole_eV": -0.62, "alignment": "straddling (type I), with the lower conduction edge in Te and the higher valence edge in Te"}, "standard_errors": {}, "definitions": {"valence_offset_eV": "The film's valence edge less the substrate's.", "conduction_offset_eV": "The film's conduction edge less the substrate's.", "work_of_separation_J_per_m2": "The energy to part the interface into two relaxed slabs, with the film still strained.", "shortest_distance_across_A": "The shortest distance between an atom of the substrate and one of the film.", "interface_dipole_eV": "How far joining raises the film's levels against the substrate's, from where a common vacuum level puts them."}, "search": ["the learned potential PET-MAD, with D3's dispersion, relaxed 32 placings of 2 pairs of endings, and has a work of separation of 1.16 J/m² for this one", "PtS(100) is made neutral by a partly filled outer plane, and ends, before relaxing and in 2 cells of its face, in Pt, Pt₂S₄ at 1.7 Å", "Te ends, before relaxing and in one cell of its face, in Te, Te at 1.0 Å, Te at 2.1 Å", "Te is chiral, and the search may have laid it in either hand"], "other_endings": ["in the same DFT with PtS ending in PtS₂, Pt₂ at 1.7 Å, which ranks 0.83 J/m² behind: valence offset +1.07 eV, conduction offset −0.08 eV, dipole −0.52 eV and work of separation 0.23 J/m², with a bare ionisation energy of 6.27 eV for PtS and Te–Pt nearest across (its joined cell's furthest atom, of Pt, moved 0.30 Å)"], "bonding": "shortest distance across 2.60 Å (Te–Pt, the film's atom first); contacts within 1.17 times their covalent radii and 0.7 Å of both atoms' shortest: Te–Pt 7.8 per nm² at 2.60–3.07 Å", "structure": {"cell_A": [[-10.429, 0.0, 0.0], [-3.476, -12.243, 0.0], [0.0, 0.0, 60.48]], "symbols": "Pt Pt S S Pt S S Pt Pt Pt S S Pt S S Pt Pt Pt S S Pt S S Pt Pt Pt S S Pt S S Pt Pt Pt S S Pt S S Pt Pt Pt S S Pt S S Pt Pt Pt S S Pt S S Pt Pt Pt S S Pt S S Pt Pt Pt S S Pt S S Pt Pt Pt S S Pt S S Pt Pt Pt S S Pt S S Pt Pt Pt S S Pt S S Pt Pt Pt S S Pt S S Pt Pt Pt S S Pt S S Pt Pt Pt S S Pt S S Pt Pt Pt S S Pt S S Pt Pt Pt S S Pt S S Pt Pt Pt S S Pt S S Pt Pt Pt S S Pt S S Pt Pt Pt S S Pt S S Pt Pt Pt S S Pt S S Pt Te Te Te Te Te Te Te Te Te Te Te Te Te Te Te Te Te Te Te Te Te Te Te Te Te Te Te Te Te Te Te Te Te Te Te Te Te Te Te Te Te Te Te Te Te Te Te Te Te Te Te Te Te Te Te Te Te Te Te Te Te Te Te Te Te Te Te Te Te Te Te Te Te Te Te Te Te Te Te Te Te Te Te Te Te Te Te Te Te Te", "substrate_atoms": 168, "positions_from_the_learned_potential_A": [[-10.49, -3.06, 6.71], [-8.7, -12.24, 8.28], [-10.43, -1.48, 8.28], [-10.44, -4.65, 8.28], [-8.7, -6.14, 8.28], [-10.44, -7.66, 8.12], [-10.44, -10.72, 8.12], [-10.43, -3.06, 9.95], [-10.43, -9.19, 9.85], [-8.69, -12.23, 11.65], [-10.43, -1.51, 11.66], [-10.43, -4.61, 11.66], [-8.69, -6.13, 11.65], [-10.43, -7.66, 11.61], [-10.43, -10.7, 11.61], [-10.43, -3.06, 13.36], [-10.43, -9.18, 13.36], [-5.21, 0.0, 15.1], [-10.43, -1.53, 15.1], [-10.43, -4.59, 15.1], [-8.69, -6.12, 15.1], [-10.43, -7.65, 15.1], [-10.43, -10.71, 15.1], [-10.43, -3.06, 16.84], [-10.43, -9.18, 16.84], [-5.21, 0.0, 18.58], [-10.43, -1.53, 18.58], [-10.43, -4.59, 18.58], [-8.69, -6.12, 18.58], [-10.43, -7.65, 18.58], [-10.43, -10.71, 18.58], [-10.43, -3.06, 20.31], [-10.43, -9.18, 20.31], [-5.21, 0.0, 22.05], [-10.43, -1.53, 22.05], [-10.43, -4.59, 22.05], [-8.69, -6.12, 22.05], [-10.43, -7.65, 22.05], [-10.43, -10.71, 22.05], [-10.43, -3.06, 23.79], [-10.43, -9.18, 23.79], [-5.26, -0.02, 25.55], [-10.47, -1.54, 25.55], [-10.38, -4.58, 25.54], [-8.64, -6.12, 25.53], [-10.38, -7.64, 25.52], [-10.46, -10.72, 25.51], [-10.45, -3.08, 27.31], [-10.4, -9.18, 27.24], [-5.3, -0.07, 28.81], [-10.56, -1.52, 29.0], [-10.32, -4.63, 29.0], [-8.57, -6.18, 28.92], [-10.33, -7.72, 29.05], [-10.5, -10.78, 28.86], [-10.78, -9.41, 30.77], [-7.01, -3.06, 6.71], [-5.22, -12.24, 8.28], [-6.96, -1.48, 8.28], [-6.96, -4.65, 8.28], [-5.22, -6.14, 8.28], [-6.96, -7.66, 8.12], [-6.96, -10.72, 8.12], [-6.95, -3.06, 9.95], [-6.96, -9.19, 9.85], [-5.21, -12.23, 11.65], [-6.95, -1.51, 11.66], [-6.95, -4.61, 11.66], [-5.21, -6.13, 11.65], [-6.95, -7.66, 11.61], [-6.95, -10.7, 11.61], [-6.95, -3.06, 13.36], [-6.95, -9.18, 13.36], [-1.74, 0.0, 15.1], [-6.95, -1.53, 15.1], [-6.95, -4.59, 15.1], [-5.21, -6.12, 15.1], [-6.95, -7.65, 15.1], [-6.95, -10.71, 15.1], [-6.95, -3.06, 16.84], [-6.95, -9.18, 16.84], [-1.74, 0.0, 18.58], [-6.95, -1.53, 18.58], [-6.95, -4.59, 18.58], [-5.21, -6.12, 18.58], [-6.95, -7.65, 18.58], [-6.95, -10.71, 18.58], [-6.95, -3.06, 20.31], [-6.95, -9.18, 20.31], [-1.74, 0.0, 22.05], [-6.95, -1.53, 22.05], [-6.95, -4.59, 22.05], [-5.21, -6.12, 22.05], [-6.95, -7.65, 22.05], [-6.95, -10.71, 22.05], [-6.95, -3.06, 23.79], [-6.95, -9.18, 23.79], [-1.78, -0.01, 25.52], [-7.0, -1.55, 25.55], [-6.91, -4.59, 25.52], [-5.16, -6.11, 25.5], [-6.9, -7.63, 25.49], [-7.0, -10.74, 25.48], [-6.96, -3.09, 27.28], [-6.95, -9.19, 27.18], [-5.32, -12.21, 28.86], [-7.07, -1.58, 29.0], [-6.84, -4.62, 28.99], [-5.09, -6.12, 28.85], [-6.79, -7.65, 28.86], [-7.11, -10.73, 28.88], [-7.04, -9.15, 30.61], [-3.53, -3.06, 6.71], [-12.17, -12.24, 8.28], [-3.48, -1.48, 8.28], [-3.48, -4.65, 8.28], [-1.74, -6.14, 8.28], [-3.48, -7.66, 8.12], [-3.48, -10.72, 8.12], [-3.48, -3.06, 9.95], [-3.48, -9.19, 9.85], [-12.17, -12.23, 11.65], [-3.47, -1.51, 11.66], [-3.48, -4.61, 11.66], [-12.17, -6.13, 11.65], [-3.47, -7.66, 11.61], [-3.48, -10.7, 11.61], [-3.48, -3.06, 13.36], [-3.48, -9.18, 13.36], [-8.69, 0.0, 15.1], [-3.48, -1.53, 15.1], [-3.48, -4.59, 15.1], [-1.74, -6.12, 15.1], [-3.48, -7.65, 15.1], [-3.48, -10.71, 15.1], [-3.48, -3.06, 16.84], [-3.48, -9.18, 16.84], [-8.69, 0.0, 18.58], [-3.48, -1.53, 18.58], [-3.48, -4.59, 18.58], [-1.74, -6.12, 18.58], [-3.48, -7.65, 18.58], [-3.48, -10.71, 18.58], [-3.48, -3.06, 20.31], [-3.48, -9.18, 20.31], [-8.69, 0.0, 22.05], [-3.48, -1.53, 22.05], [-3.48, -4.59, 22.05], [-1.74, -6.12, 22.05], [-3.48, -7.65, 22.05], [-3.48, -10.71, 22.05], [-3.48, -3.06, 23.79], [-3.48, -9.18, 23.79], [-8.73, -0.01, 25.57], [-3.51, -1.55, 25.54], [-3.43, -4.59, 25.52], [-12.12, -6.11, 25.51], [-3.43, -7.63, 25.49], [-3.52, -10.72, 25.51], [-3.43, -3.09, 27.29], [-3.49, -9.16, 27.21], [-8.79, -0.04, 28.79], [-3.52, -1.55, 28.97], [-3.35, -4.61, 29.02], [-12.04, -6.15, 28.88], [-3.36, -7.62, 28.94], [-3.58, -10.71, 28.87], [-3.15, -9.2, 30.7], [-7.36, -0.72, 53.77], [-9.93, -1.39, 52.84], [-9.66, -4.04, 51.73], [-12.62, -11.95, 49.75], [-8.26, -2.83, 48.74], [-1.03, -3.03, 47.71], [-7.4, -0.99, 45.82], [-10.0, -1.6, 44.8], [-9.72, -4.25, 43.78], [-12.62, -12.01, 41.88], [-8.26, -2.83, 40.87], [-1.03, -3.03, 39.84], [-7.4, -0.99, 37.95], [-10.0, -1.6, 36.93], [-9.79, -4.27, 35.83], [-13.14, -12.14, 34.2], [-8.87, -2.8, 32.84], [-1.3, -2.98, 31.7], [-10.83, -5.61, 53.77], [-2.98, -6.28, 52.84], [-2.71, -8.94, 51.73], [-2.19, -4.6, 49.75], [-11.74, -7.72, 48.74], [-4.5, -7.92, 47.71], [-10.88, -5.89, 45.82], [-3.05, -6.5, 44.8], [-2.77, -9.15, 43.78], [-2.19, -4.66, 41.88], [-11.74, -7.72, 40.87], [-4.5, -7.92, 39.84], [-10.88, -5.89, 37.95], [-3.05, -6.5, 36.93], [-2.79, -9.14, 35.85], [-2.47, -4.51, 33.79], [-11.91, -7.79, 32.52], [-5.18, -8.07, 32.04], [-3.88, -10.51, 53.77], [-6.45, -11.18, 52.84], [-2.71, -1.59, 51.73], [-5.67, -9.5, 49.75], [-1.31, -0.38, 48.74], [-4.5, -0.58, 47.71], [-3.93, -10.78, 45.82], [-6.52, -11.4, 44.8], [-2.77, -1.8, 43.78], [-5.66, -9.56, 41.88], [-1.31, -0.38, 40.87], [-4.5, -0.58, 39.84], [-3.93, -10.78, 37.95], [-6.52, -11.4, 36.93], [-2.83, -1.82, 35.84], [-5.91, -9.7, 34.23], [-1.83, -0.34, 32.9], [-5.0, -0.66, 31.71], [-3.88, -3.16, 53.77], [-6.45, -3.84, 52.84], [-6.18, -6.49, 51.73], [-5.67, -2.15, 49.75], [-4.79, -5.27, 48.74], [-7.98, -5.47, 47.71], [-3.93, -3.44, 45.82], [-6.52, -4.05, 44.8], [-6.24, -6.7, 43.78], [-5.66, -2.21, 41.88], [-4.79, -5.27, 40.87], [-7.98, -5.47, 39.84], [-3.93, -3.44, 37.95], [-6.52, -4.05, 36.93], [-6.28, -6.72, 35.89], [-6.05, -2.24, 33.93], [-5.16, -4.83, 32.88], [-8.28, -5.47, 31.89], [-7.36, -8.06, 53.77], [-9.93, -8.73, 52.84], [-9.66, -11.39, 51.73], [-9.15, -7.05, 49.75], [-8.26, -10.17, 48.74], [-11.46, -10.37, 47.71], [-7.4, -8.34, 45.82], [-10.0, -8.95, 44.8], [-9.72, -11.6, 43.78], [-9.14, -7.11, 41.88], [-8.26, -10.17, 40.87], [-11.46, -10.37, 39.84], [-7.4, -8.34, 37.95], [-10.0, -8.95, 36.93], [-9.81, -11.6, 35.87], [-9.32, -7.04, 33.94], [-8.67, -10.11, 32.38], [-12.36, -11.34, 31.6]], "relaxed_positions_A": [[-10.49, -3.06, 6.71], [-8.7, -12.24, 8.28], [-10.43, -1.48, 8.28], [-10.44, -4.65, 8.28], [-8.7, -6.14, 8.28], [-10.44, -7.66, 8.12], [-10.44, -10.72, 8.12], [-10.43, -3.06, 9.95], [-10.43, -9.19, 9.85], [-8.69, -12.23, 11.65], [-10.43, -1.51, 11.66], [-10.43, -4.61, 11.66], [-8.69, -6.13, 11.65], [-10.43, -7.66, 11.61], [-10.43, -10.7, 11.61], [-10.43, -3.06, 13.36], [-10.43, -9.18, 13.36], [-5.21, 0.0, 15.1], [-10.43, -1.53, 15.1], [-10.43, -4.59, 15.1], [-8.69, -6.12, 15.1], [-10.43, -7.65, 15.1], [-10.43, -10.71, 15.1], [-10.43, -3.06, 16.84], [-10.43, -9.18, 16.84], [-5.21, 0.0, 18.58], [-10.43, -1.53, 18.58], [-10.43, -4.59, 18.58], [-8.69, -6.12, 18.58], [-10.43, -7.65, 18.58], [-10.43, -10.71, 18.58], [-10.43, -3.06, 20.31], [-10.43, -9.18, 20.31], [-5.21, 0.0, 22.05], [-10.43, -1.53, 22.05], [-10.43, -4.59, 22.05], [-8.69, -6.12, 22.05], [-10.43, -7.65, 22.05], [-10.43, -10.71, 22.05], [-10.43, -3.06, 23.79], [-10.43, -9.18, 23.79], [-5.22, -0.02, 25.54], [-10.44, -1.56, 25.57], [-10.42, -4.6, 25.53], [-8.68, -6.13, 25.5], [-10.42, -7.65, 25.53], [-10.43, -10.71, 25.52], [-10.44, -3.13, 27.32], [-10.39, -9.19, 27.28], [-5.21, -0.05, 28.88], [-10.45, -1.57, 29.01], [-10.41, -4.7, 29.0], [-8.64, -6.21, 29.0], [-10.39, -7.74, 29.09], [-10.44, -10.77, 28.91], [-10.91, -9.39, 30.8], [-7.01, -3.06, 6.71], [-5.22, -12.24, 8.28], [-6.96, -1.48, 8.28], [-6.96, -4.65, 8.28], [-5.22, -6.14, 8.28], [-6.96, -7.66, 8.12], [-6.96, -10.72, 8.12], [-6.95, -3.06, 9.95], [-6.96, -9.19, 9.85], [-5.21, -12.23, 11.65], [-6.95, -1.51, 11.66], [-6.95, -4.61, 11.66], [-5.21, -6.13, 11.65], [-6.95, -7.66, 11.61], [-6.95, -10.7, 11.61], [-6.95, -3.06, 13.36], [-6.95, -9.18, 13.36], [-1.74, 0.0, 15.1], [-6.95, -1.53, 15.1], [-6.95, -4.59, 15.1], [-5.21, -6.12, 15.1], [-6.95, -7.65, 15.1], [-6.95, -10.71, 15.1], [-6.95, -3.06, 16.84], [-6.95, -9.18, 16.84], [-1.74, 0.0, 18.58], [-6.95, -1.53, 18.58], [-6.95, -4.59, 18.58], [-5.21, -6.12, 18.58], [-6.95, -7.65, 18.58], [-6.95, -10.71, 18.58], [-6.95, -3.06, 20.31], [-6.95, -9.18, 20.31], [-1.74, 0.0, 22.05], [-6.95, -1.53, 22.05], [-6.95, -4.59, 22.05], [-5.21, -6.12, 22.05], [-6.95, -7.65, 22.05], [-6.95, -10.71, 22.05], [-6.95, -3.06, 23.79], [-6.95, -9.18, 23.79], [-1.74, -0.02, 25.52], [-6.95, -1.56, 25.57], [-6.95, -4.6, 25.53], [-5.21, -6.11, 25.49], [-6.94, -7.65, 25.5], [-6.96, -10.73, 25.5], [-6.95, -3.11, 27.31], [-6.95, -9.2, 27.23], [-5.21, -12.26, 28.81], [-6.97, -1.6, 29.03], [-6.91, -4.64, 29.02], [-5.17, -6.16, 28.84], [-6.86, -7.68, 28.94], [-6.96, -10.76, 28.89], [-6.55, -9.28, 30.65], [-3.53, -3.06, 6.71], [-12.17, -12.24, 8.28], [-3.48, -1.48, 8.28], [-3.48, -4.65, 8.28], [-1.74, -6.14, 8.28], [-3.48, -7.66, 8.12], [-3.48, -10.72, 8.12], [-3.48, -3.06, 9.95], [-3.48, -9.19, 9.85], [-12.17, -12.23, 11.65], [-3.47, -1.51, 11.66], [-3.48, -4.61, 11.66], [-12.17, -6.13, 11.65], [-3.47, -7.66, 11.61], [-3.48, -10.7, 11.61], [-3.48, -3.06, 13.36], [-3.48, -9.18, 13.36], [-8.69, 0.0, 15.1], [-3.48, -1.53, 15.1], [-3.48, -4.59, 15.1], [-1.74, -6.12, 15.1], [-3.48, -7.65, 15.1], [-3.48, -10.71, 15.1], [-3.48, -3.06, 16.84], [-3.48, -9.18, 16.84], [-8.69, 0.0, 18.58], [-3.48, -1.53, 18.58], [-3.48, -4.59, 18.58], [-1.74, -6.12, 18.58], [-3.48, -7.65, 18.58], [-3.48, -10.71, 18.58], [-3.48, -3.06, 20.31], [-3.48, -9.18, 20.31], [-8.69, 0.0, 22.05], [-3.48, -1.53, 22.05], [-3.48, -4.59, 22.05], [-1.74, -6.12, 22.05], [-3.48, -7.65, 22.05], [-3.48, -10.71, 22.05], [-3.48, -3.06, 23.79], [-3.48, -9.18, 23.79], [-8.69, -0.02, 25.55], [-3.48, -1.56, 25.56], [-3.46, -4.59, 25.52], [-12.16, -6.12, 25.5], [-3.47, -7.63, 25.48], [-3.48, -10.74, 25.47], [-3.44, -3.1, 27.31], [-3.48, -9.18, 27.16], [-8.68, -0.06, 28.73], [-3.43, -1.57, 29.01], [-3.41, -4.67, 29.0], [-12.13, -6.22, 28.9], [-3.49, -7.69, 28.92], [-3.46, -10.78, 28.75], [-3.52, -9.37, 30.58], [-7.61, -0.63, 53.77], [-10.18, -1.3, 52.84], [-9.91, -3.95, 51.74], [-12.88, -11.86, 49.75], [-8.52, -2.74, 48.74], [-1.28, -2.94, 47.71], [-7.66, -0.9, 45.82], [-10.25, -1.52, 44.81], [-9.97, -4.16, 43.78], [-12.87, -11.92, 41.89], [-8.52, -2.74, 40.87], [-1.28, -2.94, 39.84], [-7.66, -0.9, 37.95], [-10.25, -1.52, 36.94], [-9.99, -4.2, 35.87], [-13.14, -12.06, 34.23], [-8.84, -2.77, 32.92], [-1.36, -2.97, 31.85], [-11.09, -5.53, 53.77], [-3.23, -6.2, 52.84], [-2.96, -8.85, 51.74], [-2.45, -4.52, 49.75], [-11.99, -7.64, 48.74], [-4.76, -7.84, 47.71], [-11.13, -5.8, 45.82], [-3.3, -6.41, 44.81], [-3.02, -9.06, 43.78], [-2.44, -4.58, 41.89], [-11.99, -7.64, 40.87], [-4.76, -7.84, 39.84], [-11.13, -5.8, 37.95], [-3.3, -6.41, 36.94], [-3.02, -9.09, 35.88], [-2.55, -4.44, 33.94], [-11.77, -7.71, 32.64], [-4.99, -7.92, 32.23], [-4.13, -10.42, 53.77], [-6.71, -11.1, 52.84], [-2.96, -1.51, 51.74], [-5.92, -9.41, 49.75], [-1.56, -0.29, 48.74], [-4.76, -0.49, 47.71], [-4.18, -10.7, 45.82], [-6.78, -11.31, 44.81], [-3.02, -1.72, 43.78], [-5.92, -9.47, 41.89], [-1.56, -0.29, 40.87], [-4.76, -0.49, 39.84], [-4.18, -10.7, 37.95], [-6.78, -11.31, 36.94], [-3.03, -1.77, 35.85], [-6.0, -9.66, 34.2], [-1.81, -0.35, 32.95], [-5.06, -0.49, 31.64], [-4.13, -3.08, 53.77], [-6.71, -3.75, 52.84], [-6.44, -6.4, 51.74], [-5.92, -2.07, 49.75], [-5.04, -5.19, 48.74], [-8.23, -5.39, 47.71], [-4.18, -3.35, 45.82], [-6.78, -3.96, 44.81], [-6.5, -6.61, 43.78], [-5.92, -2.13, 41.89], [-5.04, -5.19, 40.87], [-8.23, -5.39, 39.84], [-4.18, -3.35, 37.95], [-6.78, -3.96, 36.94], [-6.5, -6.64, 35.91], [-6.11, -2.11, 33.98], [-5.21, -4.62, 33.02], [-8.33, -5.38, 31.94], [-7.61, -7.98, 53.77], [-10.18, -8.65, 52.84], [-9.91, -11.3, 51.74], [-9.4, -6.97, 49.75], [-8.52, -10.09, 48.74], [-11.71, -10.28, 47.71], [-7.66, -8.25, 45.82], [-10.25, -8.86, 44.81], [-9.97, -11.51, 43.78], [-9.39, -7.02, 41.89], [-8.52, -10.09, 40.87], [-11.71, -10.28, 39.84], [-7.66, -8.25, 37.95], [-10.25, -8.86, 36.94], [-10.01, -11.52, 35.89], [-9.41, -7.02, 33.95], [-8.57, -9.96, 32.26], [-12.48, -11.3, 31.59]], "largest_force_eV_per_A": 0.077}, "notes_on_the_results": {"warnings": ["Alone, the slab of PtS has states deep in its gap, as a face that isn't fully reconstructed does. Its bare levels, the dipole and the work may therefore be far from a real surface's, and so may the line-up where the crystals hardly bond.", "The joined cell has next to no gap in r²SCAN, so the offsets depend on how the states there are filled.", "The joined cell has rearranged, moving an atom of Te in Te by 1.3 Å, and another search could end elsewhere.", "The crystals have begun to react or mix, and the values include that. These atoms have lost at least half of their shortest bonds to their own crystal, and are bonded to the other: 1 Te of Te (from Te to Pt)."]}, "run_times": ["structure search with the learned potential PET-MAD and D3 (258 atoms): 787 s on 16 vCPUs (AMD EPYC).", "r²SCAN+rVV10 potentials and edges of a bulk crystal in our DFT code, 2 runs (3 to 4 atoms): 4 to 8 s each on 16 vCPUs (AMD EPYC, Intel Xeon).", "HSE06 band edges of a bulk crystal in our DFT code, 2 runs (3 to 4 atoms): 7 to 8 s each on 16 vCPUs (AMD EPYC, Intel Xeon).", "r²SCAN+rVV10 relaxation of a slab in our DFT code, 6 runs (90 to 258 atoms): 277 to 4,458 s each on 16 vCPUs (AMD EPYC, Intel Xeon).", "r²SCAN+rVV10 single point of a slab in our DFT code, 5 runs (90 to 258 atoms): 90 to 991 s each on 16 vCPUs (AMD EPYC, Intel Xeon)."]}